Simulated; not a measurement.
{"series": "Diffusion of S in place of Al, with one Al vacancy, along grain boundaries of RhAl (CsCl type)", "what_changes": "the boundary", "about": "These values are gathered from the members' own records, and the series may have further members that aren't given here. A pair of members is compared in the methods that have both. The methods disagree on it if two put it in opposite orders, each by more than any stated margin, and it's otherwise too close to tell if one is within that margin. Signs are counted likewise. A percentage is null where the mean size is within the margin. Agreement between methods doesn't show that they're right.", "quantities": [{"quantity": "migration barrier in the easiest direction, in eV", "methods_and_checks": ["r²SCAN forms and saddles in the DFT code, from a learned potential's search, with the other methods as single points on those structures, scaled to their own lattices. They're at 0 K, with one defect in a small periodic cell. Each migration barrier counts from the lowest state in its own cell, so a boundary that binds the mover can have a higher one than the crystal and still carry more. A migration barrier leaves out the cost of forming the defect. Antisites weren't sought beside a guest, while one of the host's own defects stands for any small group that was found with that atom less or more. Too few measurements could be compared to pass or fail our migration barriers in conducting compounds. The mean error of r²SCAN was 1.56 eV for 3 loosely measured activation energies of guests in films of TiN (205% of their size, with all of ours too high). Such measurements disagree widely, and a film may have open gaps between its grains."], "members": [{"member": "Σ3 (112)[1-10] symmetric tilt boundary", "r²SCAN": 2.64, "PBEsol": 2.75, "RPBE": 2.39}, {"member": "Σ5 (310)[001] symmetric tilt boundary", "r²SCAN": 1.65, "PBEsol": 1.6, "RPBE": 1.44}, {"member": "Σ3 (111)[1-10] symmetric tilt boundary", "r²SCAN": 1.47, "PBEsol": 1.46, "RPBE": 1.33}], "agreement": {"margin": 0.05, "all methods": {"on_each_member's_sign": {"agree": 3, "disagree": 0}, "on_each_pair's_order": {"agree": 3, "disagree": 0}}, "PBEsol against r²SCAN": {"on_each_member's_sign": {"agree": 3, "disagree": 0}, "on_each_pair's_order": {"agree": 3, "disagree": 0}, "mean_difference": 0.0167, "mean_absolute_difference_as_percent_of_the_mean_size": 3.0, "mean_absolute_difference_in_changes_between_members_as_percent_of_their_mean_size": 13.7}, "RPBE against r²SCAN": {"on_each_member's_sign": {"agree": 3, "disagree": 0}, "on_each_pair's_order": {"agree": 3, "disagree": 0}, "mean_difference": -0.2, "mean_absolute_difference_as_percent_of_the_mean_size": 10.4, "mean_absolute_difference_in_changes_between_members_as_percent_of_their_mean_size": 9.4}}}, {"quantity": "segregation energy of the lowest state, in eV (negative where it's bound)", "methods_and_checks": ["r²SCAN forms and saddles in the DFT code, from a learned potential's search, with the other methods as single points on those structures, scaled to their own lattices. They're at 0 K, with one defect in a small periodic cell. Each migration barrier counts from the lowest state in its own cell, so a boundary that binds the mover can have a higher one than the crystal and still carry more. A migration barrier leaves out the cost of forming the defect. Antisites weren't sought beside a guest, while one of the host's own defects stands for any small group that was found with that atom less or more. Too few measurements could be compared to pass or fail our migration barriers in conducting compounds. The mean error of r²SCAN was 1.56 eV for 3 loosely measured activation energies of guests in films of TiN (205% of their size, with all of ours too high). Such measurements disagree widely, and a film may have open gaps between its grains. "], "members": [{"member": "Σ3 (112)[1-10] symmetric tilt boundary", "r²SCAN": -1.18, "PBEsol": -0.99, "RPBE": -0.98}, {"member": "Σ5 (310)[001] symmetric tilt boundary", "r²SCAN": -2.6, "PBEsol": -2.34, "RPBE": -2.18}, {"member": "Σ3 (111)[1-10] symmetric tilt boundary", "r²SCAN": -1.97, "PBEsol": -2.02, "RPBE": -1.72}], "agreement": {"margin": 0.05, "all methods": {"on_each_member's_sign": {"agree": 3, "disagree": 0}, "on_each_pair's_order": {"agree": 3, "disagree": 0}}, "PBEsol against r²SCAN": {"on_each_member's_sign": {"agree": 3, "disagree": 0}, "on_each_pair's_order": {"agree": 3, "disagree": 0}, "mean_difference": 0.133, "mean_absolute_difference_as_percent_of_the_mean_size": 8.7, "mean_absolute_difference_in_changes_between_members_as_percent_of_their_mean_size": 21.8}, "RPBE against r²SCAN": {"on_each_member's_sign": {"agree": 3, "disagree": 0}, "on_each_pair's_order": {"agree": 3, "disagree": 0}, "mean_difference": 0.29, "mean_absolute_difference_as_percent_of_the_mean_size": 15.1, "mean_absolute_difference_in_changes_between_members_as_percent_of_their_mean_size": 15.5}}}, {"quantity": "migration barrier in the easiest direction less the perfect crystal's, in eV", "methods_and_checks": ["r²SCAN forms and saddles in the DFT code, from a learned potential's search, with the other methods as single points on those structures, scaled to their own lattices. They're at 0 K, with one defect in a small periodic cell. Each migration barrier counts from the lowest state in its own cell, so a boundary that binds the mover can have a higher one than the crystal and still carry more. A migration barrier leaves out the cost of forming the defect. Antisites weren't sought beside a guest, while one of the host's own defects stands for any small group that was found with that atom less or more. Too few measurements could be compared to pass or fail our migration barriers in conducting compounds. The mean error of r²SCAN was 1.56 eV for 3 loosely measured activation energies of guests in films of TiN (205% of their size, with all of ours too high). Such measurements disagree widely, and a film may have open gaps between its grains."], "members": [{"member": "Σ3 (112)[1-10] symmetric tilt boundary", "r²SCAN": 0.52, "PBEsol": 0.63, "RPBE": 0.51}, {"member": "Σ5 (310)[001] symmetric tilt boundary", "r²SCAN": -0.46, "PBEsol": -0.52, "RPBE": -0.44}, {"member": "Σ3 (111)[1-10] symmetric tilt boundary", "r²SCAN": -0.64, "PBEsol": -0.66, "RPBE": -0.54}], "agreement": {"margin": 0.05, "all methods": {"on_each_member's_sign": {"agree": 3, "disagree": 0}, "on_each_pair's_order": {"agree": 3, "disagree": 0}}, "PBEsol against r²SCAN": {"on_each_member's_sign": {"agree": 3, "disagree": 0}, "on_each_pair's_order": {"agree": 3, "disagree": 0}, "mean_difference": 0.01, "mean_absolute_difference_as_percent_of_the_mean_size": 11.7, "mean_absolute_difference_in_changes_between_members_as_percent_of_their_mean_size": 14.7}, "RPBE against r²SCAN": {"on_each_member's_sign": {"agree": 3, "disagree": 0}, "on_each_pair's_order": {"agree": 3, "disagree": 0}, "mean_difference": 0.0367, "mean_absolute_difference_as_percent_of_the_mean_size": 8.0, "mean_absolute_difference_in_changes_between_members_as_percent_of_their_mean_size": 9.5}}}, {"quantity": "activation energy of that mover's dilute flux in the easiest direction less the perfect crystal's, in eV (with the segregation energy counted)", "methods_and_checks": ["r²SCAN forms and saddles in the DFT code, from a learned potential's search, with the other methods as single points on those structures, scaled to their own lattices. They're at 0 K, with one defect in a small periodic cell. Each migration barrier counts from the lowest state in its own cell, so a boundary that binds the mover can have a higher one than the crystal and still carry more. A migration barrier leaves out the cost of forming the defect. Antisites weren't sought beside a guest, while one of the host's own defects stands for any small group that was found with that atom less or more. Too few measurements could be compared to pass or fail our migration barriers in conducting compounds. The mean error of r²SCAN was 1.56 eV for 3 loosely measured activation energies of guests in films of TiN (205% of their size, with all of ours too high). Such measurements disagree widely, and a film may have open gaps between its grains. "], "members": [{"member": "Σ3 (112)[1-10] symmetric tilt boundary", "r²SCAN": -0.66, "PBEsol": -0.37, "RPBE": -0.46}, {"member": "Σ5 (310)[001] symmetric tilt boundary", "r²SCAN": -3.06, "PBEsol": -2.86, "RPBE": -2.62}, {"member": "Σ3 (111)[1-10] symmetric tilt boundary", "r²SCAN": -2.61, "PBEsol": -2.68, "RPBE": -2.27}], "agreement": {"margin": 0.05, "all methods": {"on_each_member's_sign": {"agree": 3, "disagree": 0}, "on_each_pair's_order": {"agree": 3, "disagree": 0}}, "PBEsol against r²SCAN": {"on_each_member's_sign": {"agree": 3, "disagree": 0}, "on_each_pair's_order": {"agree": 3, "disagree": 0}, "mean_difference": 0.14, "mean_absolute_difference_as_percent_of_the_mean_size": 8.8, "mean_absolute_difference_in_changes_between_members_as_percent_of_their_mean_size": 15.0}, "RPBE against r²SCAN": {"on_each_member's_sign": {"agree": 3, "disagree": 0}, "on_each_pair's_order": {"agree": 3, "disagree": 0}, "mean_difference": 0.327, "mean_absolute_difference_as_percent_of_the_mean_size": 15.5, "mean_absolute_difference_in_changes_between_members_as_percent_of_their_mean_size": 10.0}}}]}